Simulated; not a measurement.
{"formula": "Sr7CaPt2O12", "space_group": "R32", "property": "phonon spectrum", "method": {"name": "harmonic phonons by finite displacements in r²SCAN", "program": "The DFT code for the forces and phonopy 4.13 for the interpolation, with our own scripts for the force constants and sums", "known_error": "In our tests of r²SCAN on insulators without moments, the highest optical frequency at Γ, without any longitudinal shift, was typically 1.3% from the measured one (91 crystals) and the entropy at 298 K 1.2% (62), with nine in ten within about 6 and 4%, but one soft polar mode was 30% too low."}, "notes": ["The force constants are from frozen waves at 4 distinct wavevectors, on a superlattice that is at least 13 Å across.", "The LO–TO splitting is from Born charges and ε∞ found by perturbation theory with r²SCAN.", "The optical frequencies at Γ are without the shift of the longitudinal modes.", "The sums over the modes are given whether or not the crystal survives to each temperature, and leave out anharmonicity and thermal expansion.", "An instability between the calculated wavevectors could be missed, as could a weak one to a uniform strain.", "The Debye temperature is that of a Debye spectrum with the same mean frequency, and can lie far from the usual one, which rests on the sound waves.", "The dispersion's lines are in the reciprocal axes of the conventional cell, and run from Γ up to the wave that doubles the primitive cell. A point with * is interpolated, which is least sure for the lowest branches, and can make a real mode imaginary. At ζ = 0 the longitudinal modes have their shift for that direction.", "Wavevectors q are in the reciprocal axes of the conventional cell.", "The values leave out spin–orbit coupling.", "The remaining notes are on the crystal's structure and ground state.", "In our tests on compounds of Rh, Ir, Pd, Pt or Au with oxygen or a halogen, the gap in r²SCAN was typically 30 to 50% narrower than HSE06's, which may itself be too wide."], "structure": {"cell": {"a": 9.743, "c": 11.711}, "sites": [["Sr", "3a", 0, 0, 0], ["Sr", "9d", 0.3672, 0, 0], ["Sr", "9e", 0.635, 0, 0.5], ["Ca", "3b", 0, 0, 0.5], ["Pt", "6c", 0, 0, 0.2536], ["O", "18f", 0.0256, 0.1838, 0.1513], ["O", "18f", 0.0254, 0.8441, 0.6425]], "relaxed_in": "r²SCAN", "starting_structure": "a guess, made by putting other elements into another crystal's structure, and relaxing or resizing it with learned potentials"}, "values": {"has_imaginary_modes": false, "highest_frequency_cm-1": 598, "optical_frequencies_at_gamma_cm-1": [96, 96, 110, 113, 113, 116, 116, 116, 124, 126, 126, 130, 138, 138, 150, 158, 158, 162, 165, 177, 177, 188, 188, 192, 219, 222, 222, 227, 255, 255, 271, 281, 294, 294, 310, 313, 313, 340, 340, 344, 344, 361, 361, 382, 384, 384, 402, 410, 410, 428, 462, 471, 473, 473, 506, 520, 520, 545, 545, 558, 558, 569, 580], "highest_longitudinal_frequency_at_gamma_cm-1": 598, "frequencies_at_zone_boundary_cm-1": {"q = (1/2, 0, 1/2)": [64, 64, 71, 75, 108, 112, 112, 113, 121, 121, 122, 123, 127, 127, 132, 133, 140, 142, 148, 148, 170, 172, 176, 184, 185, 188, 199, 201, 215, 217, 234, 258, 264, 274, 283, 285, 298, 299, 324, 326, 331, 333, 349, 355, 360, 367, 386, 391, 391, 398, 408, 410, 438, 464, 483, 490, 494, 502, 530, 536, 550, 553, 567, 573, 577, 586], "q = (0, 1/2, 1)": [77, 81, 88, 94, 95, 101, 106, 107, 114, 117, 126, 126, 127, 138, 139, 141, 142, 152, 155, 160, 160, 170, 173, 173, 180, 184, 194, 200, 213, 216, 223, 240, 265, 278, 281, 289, 305, 306, 311, 330, 334, 344, 346, 349, 361, 376, 384, 393, 395, 397, 403, 427, 428, 460, 477, 484, 502, 517, 532, 540, 555, 557, 558, 572, 582, 584], "q = (0, 0, 3/2)": [100, 100, 101, 105, 106, 106, 109, 109, 114, 122, 122, 123, 123, 126, 129, 129, 149, 152, 156, 156, 158, 158, 168, 172, 172, 178, 198, 201, 207, 207, 233, 254, 254, 269, 269, 286, 308, 309, 334, 334, 338, 338, 348, 348, 361, 361, 387, 387, 391, 399, 399, 400, 432, 461, 509, 509, 526, 526, 530, 532, 553, 553, 568, 568, 575, 578]}, "dispersion_cm-1": {"(ζ, 0, 0)": {"ζ = 0": [0, 0, 0, 96, 98, 110, 113, 114, 116, 116, 116, 124, 126, 126, 130, 139, 150, 154, 158, 160, 162, 165, 177, 188, 188, 192, 212, 219, 222, 222, 227, 255, 256, 271, 281, 294, 294, 310, 313, 321, 340, 344, 344, 349, 361, 363, 382, 384, 384, 402, 410, 414, 428, 462, 471, 473, 501, 506, 520, 544, 545, 555, 558, 569, 580, 598], "ζ = 3/4*": [79, 80, 84, 86, 103, 106, 109, 112, 115, 115, 122, 124, 126, 134, 139, 141, 143, 148, 153, 159, 164, 165, 173, 178, 181, 183, 199, 199, 210, 219, 223, 242, 255, 279, 281, 291, 297, 313, 319, 327, 337, 342, 350, 351, 360, 366, 385, 392, 395, 399, 404, 422, 427, 460, 483, 490, 504, 522, 534, 536, 552, 554, 561, 572, 581, 583], "ζ = 3/2": [77, 81, 88, 94, 95, 101, 106, 107, 114, 117, 126, 126, 127, 138, 139, 141, 142, 152, 155, 160, 160, 170, 173, 173, 180, 184, 194, 200, 213, 216, 223, 240, 265, 278, 281, 289, 305, 306, 311, 330, 334, 344, 346, 349, 361, 376, 384, 393, 395, 397, 403, 427, 428, 460, 477, 484, 502, 517, 532, 540, 555, 557, 558, 572, 582, 584]}, "(ζ, ζ, 0)": {"ζ = 0": [0, 0, 0, 96, 98, 110, 113, 114, 116, 116, 116, 124, 126, 126, 130, 139, 150, 154, 158, 160, 162, 165, 177, 188, 188, 192, 212, 219, 222, 222, 227, 255, 256, 271, 281, 294, 294, 310, 313, 321, 340, 344, 344, 349, 361, 363, 382, 384, 384, 402, 410, 414, 428, 462, 471, 473, 501, 506, 520, 544, 545, 555, 558, 569, 580, 598], "ζ = 1/3*": [59, 65, 87, 95, 97, 102, 108, 112, 115, 120, 121, 123, 127, 131, 135, 138, 144, 151, 153, 164, 164, 169, 176, 176, 184, 188, 199, 202, 214, 217, 225, 242, 262, 275, 281, 292, 301, 305, 316, 323, 340, 341, 343, 351, 361, 372, 384, 390, 394, 400, 401, 422, 430, 466, 479, 487, 497, 507, 530, 538, 550, 559, 559, 570, 583, 588], "ζ = 1/2": [77, 81, 88, 94, 95, 101, 106, 107, 114, 117, 126, 126, 127, 138, 139, 141, 142, 152, 155, 160, 160, 170, 173, 173, 180, 184, 194, 200, 213, 216, 223, 240, 265, 278, 281, 289, 305, 306, 311, 330, 334, 344, 346, 349, 361, 376, 384, 393, 395, 397, 403, 427, 428, 460, 477, 484, 502, 517, 532, 540, 555, 557, 558, 572, 582, 584]}, "(0, 0, ζ)": {"ζ = 0": [0, 0, 0, 96, 96, 110, 113, 113, 116, 116, 116, 126, 126, 127, 139, 139, 145, 150, 158, 158, 162, 168, 177, 177, 188, 188, 192, 219, 222, 222, 235, 255, 255, 271, 290, 294, 294, 310, 313, 313, 340, 340, 345, 345, 361, 361, 384, 384, 387, 410, 410, 428, 430, 471, 473, 473, 506, 520, 520, 545, 545, 558, 558, 563, 580, 590], "ζ = 3/4*": [63, 64, 98, 99, 101, 101, 104, 107, 114, 115, 117, 126, 127, 132, 140, 140, 144, 146, 156, 157, 164, 167, 168, 176, 180, 189, 195, 204, 207, 223, 228, 251, 252, 281, 286, 286, 291, 319, 319, 324, 343, 343, 346, 347, 362, 365, 389, 389, 395, 399, 409, 423, 430, 455, 481, 481, 504, 521, 530, 541, 548, 558, 562, 574, 575, 581], "ζ = 3/2": [100, 100, 101, 105, 106, 106, 109, 109, 114, 122, 122, 123, 123, 126, 129, 129, 149, 152, 156, 156, 158, 158, 168, 172, 172, 178, 198, 201, 207, 207, 233, 254, 254, 269, 269, 286, 308, 309, 334, 334, 338, 338, 348, 348, 361, 361, 387, 387, 391, 399, 399, 400, 432, 461, 509, 509, 526, 526, 530, 532, 553, 553, 568, 568, 575, 578]}}, "density_of_states": {"bin_width_cm-1": 40, "percent_of_modes": [0, 3, 13, 15, 11, 6, 5, 7, 9, 8, 5, 2, 5, 6, 6]}, "mean_frequency_cm-1": 286, "mean_frequency_by_element_cm-1": {"Sr": 146, "Ca": 255, "Pt": 190, "O": 387}, "debye_temperature_of_the_mean_frequency_K": 549, "widest_gap_cm-1": 17, "branch_groups": [{"branches": 53, "range_cm-1": [0, 438], "kinetic_energy_percent": {"O": 45, "Sr": 39, "Pt": 10}}, {"branches": 13, "range_cm-1": [455, 598], "kinetic_energy_percent": {"O": 94}}], "zero_point_energy_meV_per_atom": 53.3, "vibrational_free_energy_meV_per_atom": {"50 K": 53, "100 K": 51, "200 K": 39, "298 K": 19, "600 K": -81, "1000 K": -271}, "vibrational_entropy_J_per_K_mol_atoms": {"50 K": 1.6, "100 K": 6.3, "200 K": 15.8, "298 K": 23.5, "600 K": 39.2, "1000 K": 51.6}, "isochoric_heat_capacity_J_per_K_mol_atoms": {"50 K": 3.9, "100 K": 10.0, "200 K": 17.4, "298 K": 20.8, "600 K": 23.7, "1000 K": 24.5}, "isochoric_specific_heat_at_298_K_J_per_g_K": 0.37, "mean_on_site_force_constant_N_per_m": {"Sr": 126, "Ca": 172, "Pt": 627, "O": 157}, "rms_displacement_along_one_axis_at_298_K_Å": {"Sr": 0.077, "Ca": 0.075, "Pt": 0.056, "O": 0.083}, "rms_displacement_along_one_axis_at_0_K_Å": {"Sr": 0.039, "Ca": 0.044, "Pt": 0.026, "O": 0.057}, "rms_displacement_by_axis_at_298_K_Å": {"Sr": {"c": 0.076, "perpendicular to c": 0.078}, "Ca": {"c": 0.065, "perpendicular to c": 0.08}, "Pt": {"c": 0.053, "perpendicular to c": 0.057}, "O": {"c": 0.078, "perpendicular to c": 0.086}}}, "ground_state": {"method": "r²SCAN", "program": "dft", "energy_above_hull_meV_per_atom": 2, "magnetic_order": "none"}, "notes_on_the_results": {"notes": ["The zone's boundary is listed only where a wave doubles the cell. The softest mode there has 67% of its kinetic energy on Sr, 20% on Pt and 12% on O, and moves the atoms mostly perpendicular to c. Sr moves furthest."]}, "run_times": {"this_property": ["r²SCAN single point (22 atoms, 4×4×4 k-mesh): 27 s on 4 vCPUs (AMD EPYC).", "r²SCAN single point, 107 runs: from 11 s (22 atoms, 4×4×4 k-mesh) to 39 s (44 atoms, 32 k-points) on 16 vCPUs (AMD EPYC), summing to 47 min.", "r²SCAN DFPT permittivity and Born charges with their ground state (22 atoms, 54 k-points, further k-points of its own for the field's response): 13 s on 16 vCPUs (AMD EPYC).", "phonopy, phonon spectrum and thermal properties from given force constants (22 atoms): 3 s on 4 vCPUs (AMD EPYC).", "phonopy, phonon density of states from given force constants (22 atoms): 2 s on 4 vCPUs (AMD EPYC).", "phonopy, phonon dispersion from given force constants (22 atoms): 2 s on 4 vCPUs (AMD EPYC).", "Together these used 13 vCPU-hours."]}}